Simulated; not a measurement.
{"subject": "Segregation of N to the Σ3 (110) twist boundary of Mo (bcc)", "series": ["Guests at the Σ3 (110) twist boundary of Mo (bcc), in which the guest changes", "N at the grain boundaries of Mo (bcc), in which the boundary changes", "N at the Σ3 (110) twist boundary of bcc metals, in which the host changes"], "method": "Plane-wave PAW r²SCAN, at a cutoff of 510 eV, with no spin–orbit coupling, zero-point energy or entropy. The periodic cell has 156 sites and one guest for every 0.84 nm² of the boundary, 9.5 Å from its images. Its size is fixed, and its second boundary, whose atoms are held, is 15.6 Å away. The learned potential PET-MAD proposed forms at the boundary from 72 starts. r²SCAN relaxed 7 of those forms, mostly the likeliest to be lowest. The perfect crystal, in a cell of 128 sites, was searched likewise. The starts had the guest both on sites and in holes, and an atom that it replaces goes to the perfect crystal. The boundary has more symmetry than the whole cell, so some of the forms that were relaxed may be near copies. Only the lowest of any that match is listed. A guest beside a vacancy wasn't tried, and a large one may lie lower there. Relaxations ran to 0.015 eV/Å, looser than the program's default, on 4 k-points with a Gaussian smearing of 0.25 eV. Each energy is a single point on 23 k-points, at a smearing of 0.15 eV, with a search for lower electronic states, extrapolated to no smearing. In those the program solves a few k-points and interpolates to the rest, which isn't its default, and the search's trials take a coarser mesh. The other cells' meshes are about as dense. The other methods are such single points on r²SCAN's lowest structures, scaled to their own volume of Mo: PBEsol (480 eV, lengths × 0.9932) and RPBE (480 eV, lengths × 1.008). Neighbours are an element's atoms up to 1.25 times as far as its nearest. A segregation energy is a form's energy less that of the guest's lowest form in the perfect crystal, so a negative one means that the boundary binds it. Whether the guest would dissolve or precipitate isn't tested.", "known_errors": "In our tests on 14 cases in metals, twice the area moved the lowest segregation energy by 0.04 eV on average (6% of the mean size, and at most 0.20 eV), and the change in the work of separation by 0.05 eV on average (5% of the mean size, and at most 0.39 eV). Harder searches on other potentials found a form over 0.05 eV lower, in the bulk or at the boundary, in none of 40 random cases, and on the faces in 1 of 40.", "lab_check": "This sort missed its lab check, of segregation energies in metals. Differences between guests' enthalpies in one metal were off by 0.43 eV, or 139% of their measured size. The median of three of our higher-energy boundaries stood for a polycrystal. Ours is the lowest site's energy at 0 K, while a measurement is made hot, and averages over many sites.", "clean_boundary": {"method": "r²SCAN", "crystal": "bcc", "sigma": 3, "disorientation_deg": 60.0, "energy_J_m2": 0.673, "excess_volume_A": 0.07, "work_of_separation_J_m2": 5.39, "roomiest_hole_radius_A": 1.93, "roomiest_hole_radius_in_the_bulk_A": 1.76, "repeat_in_coincidence_cells": 1, "found_by": "A search of 2,604 trials on interatomic potentials, ranked by the learned PET-MAD, varied the grains' slide, the boundary's number of atoms and its repeat, at the crystal's composition. r²SCAN relaxed the lowest candidates, and this is the lowest of those that ended soundly, or the simplest that ties with it."}, "in_the_perfect_crystal": [{"form": "interstitial", "r²SCAN": {"nearest_site_of_the_clean_cell_A": 1.58, "guest_to_neighbours_A": {"Mo": [1.93, 1.93, 2.19, 2.19, 2.19, 2.19]}, "guest_Voronoi_volume_A3": 9.2, "largest_move_of_the_host_A": 0.35, "guest_Bader_charge_e": -1.54}}, {"form": "in place of Mo", "r²SCAN": {"site_without_the_guest": {"neighbours": "14 Mo at a mean 2.91 Å", "Voronoi_volume_A3": 15.6}, "guest_off_that_site_A": 1.37, "guest_to_neighbours_A": {"Mo": [2.03, 2.12, 2.12, 2.12, 2.12]}, "guest_Voronoi_volume_A3": 12.8, "largest_move_of_the_host_A": 0.25, "guest_Bader_charge_e": -1.41, "above_the_lowest_eV": 1.05}}], "at_the_boundary": [{"form": "interstitial, on the plane", "r²SCAN": {"nearest_site_of_the_clean_cell_A": 1.83, "guest_to_neighbours_A": {"Mo": [2.02, 2.02, 2.06, 2.07, 2.2, 2.21]}, "guest_Voronoi_volume_A3": 9.2, "largest_move_of_the_host_A": 0.19, "guest_Bader_charge_e": -1.55, "segregation_energy_eV": -1.38}}, {"form": "interstitial, 1.1 Å from the plane", "r²SCAN": {"nearest_site_of_the_clean_cell_A": 1.57, "guest_to_neighbours_A": {"Mo": [1.96, 1.96, 2.15, 2.17, 2.21, 2.21]}, "guest_Voronoi_volume_A3": 9.4, "largest_move_of_the_host_A": 0.4, "guest_Bader_charge_e": -1.55, "segregation_energy_eV": -0.74}}, {"form": "interstitial, 2.2 Å from the plane", "r²SCAN": {"nearest_site_of_the_clean_cell_A": 1.43, "guest_to_neighbours_A": {"Mo": [1.96, 1.97, 2.13, 2.18, 2.18, 2.19]}, "guest_Voronoi_volume_A3": 9.3, "largest_move_of_the_host_A": 0.57, "guest_Bader_charge_e": -1.55, "segregation_energy_eV": -0.66}}, {"form": "interstitial, 2.2 Å from the plane", "r²SCAN": {"nearest_site_of_the_clean_cell_A": 1.42, "guest_to_neighbours_A": {"Mo": [1.96, 1.97, 2.13, 2.18, 2.19, 2.2]}, "guest_Voronoi_volume_A3": 9.3, "largest_move_of_the_host_A": 0.58, "guest_Bader_charge_e": -1.55, "segregation_energy_eV": -0.61}}], "lowest_form": {"segregation_energy_eV": {"r²SCAN": -1.38, "PBEsol": -1.35, "RPBE": -1.26}, "agreement": "The methods agree on the sign. In r²SCAN, PBEsol and RPBE the boundary binds the guest. They span 0.12 eV, or 9% of the largest."}, "cohesion": {"method": "The cell is parted at the weakest cut that was found for the clean boundary (others may be as weak) by 13 Å of vacuum, with a dipole correction, and relaxed. The change in the work of separation is the guest's energy on the faces less that in its lowest form at the boundary (Rice and Wang's measure), so a positive one strengthens it and a negative one embrittles it. This is ideal brittle parting, with no plasticity, and it matters only as far as the guest gathers there. r²SCAN relaxed 3 of the potential's forms on the faces.", "lab_check": "This sort passed its lab check, of the sign of a guest's effect on cohesion in metals. Most of those measurements are loose, and the size of the change is unchecked.", "with_the_guest_in_its_lowest_form_on_or_just_under_either_face": {"form": "added, 1.1 Å beyond the outermost plane of a face", "r²SCAN": {"guest_to_neighbours_A": {"Mo": [1.95, 1.95, 2.09]}, "largest_move_of_the_host_A": 0.13, "guest_Bader_charge_e": -1.28, "change_in_work_function_eV": 0.11, "segregation_energy_eV": -2.49}, "change_in_work_of_separation_eV_per_guest": {"r²SCAN": -1.11, "PBEsol": -0.98, "RPBE": -1.19}, "at_this_coverage": {"r²SCAN": {"J_m2": -0.21, "percent_of_the_clean_work": -3.9}}, "agreement": "The methods agree on the sign. In r²SCAN, PBEsol and RPBE it lowers the work of separation of the boundary. They span 0.21 eV, or 18% of the largest."}, "with_the_guest_left_where_that_cut_finds_it": "the same form"}, "structure": {"about": "The lowest form at the boundary, relaxed in r²SCAN, in Å, from the guest outwards. The boundary is normal to z.", "cell": [[7.718, 5.457, 0.0], [-7.718, 5.457, 0.0], [-1.294, -1.03, 29.101]], "atoms": "N 0.00 0.00 0.00; Mo -0.74 -1.36 -1.29; Mo 0.74 -1.39 1.27; Mo 0.68 1.50 1.23; Mo -0.68 1.53 -1.22; Mo -1.89 -0.30 1.10; Mo 1.89 -0.28 -1.10; Mo -1.94 2.44 1.12; Mo 1.94 2.46 -1.13; Mo 3.23 0.57 1.19; Mo -3.23 0.62 -1.20; Mo -0.62 0.56 3.40; Mo 0.62 0.60 -3.41; Mo 1.91 -3.05 -1.12; Mo -1.91 -3.07 1.11; Mo 1.95 -0.35 3.40; Mo -1.95 -0.30 -3.42; Mo -3.23 -2.13 -1.20; Mo 0.63 -2.14 -3.40; Mo -0.63 -2.17 3.39; Mo 3.23 -2.18 1.19; Mo -0.66 -4.00 -1.19; Mo 0.66 -4.03 1.19; Mo 0.66 4.19 1.19; Mo -0.66 4.23 -1.19; Mo 1.97 2.39 3.42; Mo -1.96 2.43 -3.42; Mo -4.49 0.57 1.18; Mo 4.50 0.62 -1.19; Mo -0.63 3.29 3.39; Mo 0.63 3.33 -3.39; Mo 3.19 -1.21 -3.38; Mo -3.19 -1.25 3.38; Mo -3.19 1.46 3.39; Mo 3.19 1.50 -3.39; Mo -1.96 -3.06 -3.44; Mo 1.96 -3.10 3.42; Mo 4.49 -2.10 -1.19; Mo -4.49 -2.15 1.18; Mo -4.52 -1.22 -3.40; Mo 0.66 -1.27 5.61; Mo 4.52 -1.26 3.39; Mo -0.66 -1.22 -5.63; Mo 0.66 1.47 5.61; Mo 4.53 1.47 3.39; Mo -4.52 1.51 -3.39; Mo -0.66 1.51 -5.63; Mo -5.79 -0.31 -1.12; Mo 5.79 -0.34 1.11; Mo -1.91 -0.35 5.60; Mo 1.91 -0.31 -5.62; Mo 0.63 -4.86 -3.40; Mo -0.63 -4.90 3.39; Mo -1.91 2.37 5.60; Mo 1.91 2.42 -5.62; Mo 3.24 0.56 5.62; Mo -3.24 0.61 -5.63; Mo 1.92 -3.04 -5.62; Mo -1.92 -3.08 5.61; Mo -5.77 -0.35 3.40; Mo 5.77 -0.31 -3.41; Mo -3.24 -2.13 -5.62; Mo 3.24 -2.17 5.61; Mo -0.66 -3.95 -5.63; Mo 0.66 -4.00 5.61; Mo 0.66 4.19 5.61; Mo -0.66 4.24 -5.63; Mo -4.48 0.55 5.61; Mo 4.48 0.60 -5.63; Mo 4.48 -2.12 -5.62; Mo -4.48 -2.17 5.61; Mo -0.64 0.55 7.84; Mo 0.63 0.60 -7.85; Mo 5.80 -0.35 5.61; Mo 1.94 -0.36 7.84; Mo -5.80 -0.31 -5.62; Mo -1.94 -0.31 -7.85; Mo 0.64 -2.13 -7.85; Mo -0.64 -2.18 7.84; Mo 1.94 2.37 7.84; Mo -1.94 2.42 -7.85; Mo -0.64 3.28 7.84; Mo 0.63 3.33 -7.85; Mo 3.20 -1.22 -7.85; Mo -3.20 -1.27 7.84; Mo -3.21 1.46 7.84; Mo 3.20 1.51 -7.85; Mo -1.94 -3.04 -7.85; Mo 1.94 -3.09 7.84; Mo 4.51 -1.27 7.84; Mo -4.52 -1.22 -7.85; Mo 4.51 1.46 7.84; Mo -4.52 1.51 -7.85; Mo 0.63 -4.86 -7.85; Mo -0.64 -4.91 7.84; Mo -5.78 -0.36 7.84; Mo 5.78 -0.31 -7.85; Mo 0.65 -1.27 10.04; Mo -0.65 -1.22 -10.07; Mo 0.65 1.46 10.04; Mo -0.65 1.51 -10.07; Mo -1.93 -0.36 10.06; Mo 1.92 -0.31 -10.08; Mo -1.93 2.37 10.06; Mo 1.92 2.42 -10.08; Mo 3.22 0.54 10.06; Mo -3.22 0.61 -10.07; Mo -1.93 -3.09 10.06; Mo 1.92 -3.04 -10.08; Mo 3.22 -2.19 10.06; Mo -3.22 -2.12 -10.07; Mo 0.65 -4.00 10.04; Mo -0.65 -3.95 -10.07; Mo 0.65 4.19 10.05; Mo -0.65 4.24 -10.08; Mo -4.50 0.54 10.06; Mo 4.49 0.61 -10.08; Mo -4.50 -2.19 10.05; Mo 4.49 -2.12 -10.07; Mo 5.79 -0.36 10.05; Mo -5.79 -0.31 -10.08; Mo -0.64 0.54 12.25; Mo 0.64 0.61 -12.30; Mo 1.92 -0.35 12.24; Mo -1.93 -0.31 -12.28; Mo -0.64 -2.19 12.25; Mo 0.64 -2.12 -12.30; Mo 1.92 2.38 12.24; Mo -1.93 2.42 -12.29; Mo -0.64 3.27 12.25; Mo 0.64 3.34 -12.30; Mo 1.92 -3.08 12.24; Mo 3.21 -1.22 -12.30; Mo -3.22 -1.29 12.31; Mo 3.21 1.51 -12.30; Mo -1.93 -3.03 -12.29; Mo -3.22 1.44 12.31; Mo -4.50 -1.22 -12.30; Mo 4.50 -1.29 12.31; Mo -4.51 1.51 -12.30; Mo 4.50 1.44 12.31; Mo -0.64 -4.92 12.25; Mo 0.64 -4.85 -12.30; Mo -5.80 -0.35 12.24; Mo 5.79 -0.31 -12.29; Mo -0.65 -1.23 -14.49; Mo -0.65 1.50 -14.49; Mo 0.64 -1.32 14.54; Mo 0.64 1.41 14.54; Mo -3.20 0.62 -14.49; Mo -3.20 -2.11 -14.49; Mo -0.65 -3.96 -14.49; Mo -0.65 4.23 -14.49; Mo 0.64 -4.05 14.54; Mo 4.51 0.62 -14.49; Mo 4.51 -2.11 -14.49; Mo -7.08 -1.32 14.54"}, "run_times": ["relaxations with the learned potential PET-MAD, which propose the guest's sites, 3 runs (128 to 156 atoms): 62 to 318 s each on 16 vCPUs (AMD EPYC).", "r²SCAN relaxation, 4 runs (128 to 156 atoms): 151 to 335 s each on 8 vCPUs (AMD EPYC).", "r²SCAN single point, with a search for lower electronic states, in the DFT code, 6 runs (128 to 157 atoms): 35 to 104 s each on one H200.", "PBEsol stresses of the perfect crystal, for its lattice, in the DFT code (1 atoms): 5 s on 16 vCPUs (AMD EPYC).", "PBEsol single point, with a search for lower electronic states, in the DFT code, 2 runs (128 to 129 atoms): 269 to 284 s each on 16 vCPUs (AMD EPYC).", "RPBE stresses of the perfect crystal, for its lattice, in the DFT code (1 atoms): 4 s on 16 vCPUs (AMD EPYC).", "RPBE single point, with a search for lower electronic states, in the DFT code, 2 runs (128 to 129 atoms): 164 to 181 s each on 16 vCPUs (AMD EPYC).", "r²SCAN relaxation, 11 runs (156 to 157 atoms): 310 to 463 s each on 16 vCPUs (AMD EPYC).", "r²SCAN single point, with a search for lower electronic states, in the DFT code, 6 runs (157 atoms): 1,621 to 2,119 s each on 16 vCPUs (AMD EPYC, Intel Xeon).", "PBEsol single point, with a search for lower electronic states, in the DFT code, 4 runs (156 to 157 atoms): 36 to 56 s each on one H200.", "RPBE single point, with a search for lower electronic states, in the DFT code, 4 runs (156 to 157 atoms): 30 to 53 s each on one H200.", "r²SCAN relaxation, 4 runs (156 to 157 atoms): 21 to 33 s each on one H200."]}